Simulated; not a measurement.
{"material": "P2₁/m TaSe₃(001) on Fddd Ag₂SeO₄(011)", "family": "metals on semiconductors and insulators", "design": {"substrate": "Ag2SeO4", "film": "TaSe3", "fit": 1}, "method": "One abrupt interface between two stoichiometric slabs in vacuum, at 0 K, with the film strained to the substrate. Indices are on the axes of each space group's standard setting. Each crystal was relaxed beforehand in r²SCAN+rVV10 in VASP. The learned potential PET-MAD ranked its faces and endings, and with D3 chose the arrangement, and but for magnetic metals and some other magnets set the film's thinning and inner displacements and each slab's far face, which DFT holds as they are. r²SCAN+rVV10 in our DFT code (PAW, 480 eV, dipole correction) relaxed up to 6 Å on each side of the interface, and the same atoms of each slab alone, for up to three pairs of endings. The values are those of the pair with the highest work of separation less the cost of its two cuts, which is the potential's less what the bare slabs gain in DFT. Band edges are those of the unstrained bulk crystals in HSE06, plus any spin–orbit shift from r²SCAN in VASP, lined up by the atoms' potentials in each slab's middle, and followed to the interface along any field there.", "check_against_measurements": {"summary": "The barriers were compared with published measurements on 249 pairs, whatever face was measured and with a pair's two barriers related by its measured gap, and were 0.45 eV off for electrons and 0.53 for holes (root mean square), with the largest misses on wide gaps. Their differences between two substrates under one metal beat predicting none, though for electrons only narrowly without the gaps of over 5 eV, but those between two metals on one substrate didn't: they were 0.44 eV off against 0.38, though 70% of those measured at 0.2 eV or more had the right sign. The works were compared with those of 62 pairs, mostly from liquid drops on ceramics or glass and then raised by 28% (the median by which the solid metals' calculated surface energies exceed their liquids' measured surface tensions), and were 0.76 J/m² too high on average, most of all on nitrides, SiC and diamond, and their differences were worse than predicting none (1.04 against 0.54 J/m²). The dipole is unchecked. Where two metals' barriers were calculated to differ by 0.65 eV or more, the measured difference was typically a third of that, so a ranking of metals is the calculation's, and may not hold in real contacts. The 25 electron barriers that were calculated at 0.6 eV or less, with 1.5 eV or more for holes, were 0.5 eV too low on average. About a fifth of the library was added after this comparison: most of its magnets, ordered alloys and semimetals, every crystal of over 24 atoms, and those with Pr, Nd or a noble gas. Eleven electron barriers with those metals, seven of them Cr's, were then 0.77 eV off, or 0.43 without Cr on BN, which was 2.2 eV too low. Three more were stopped unfinished.", "properties": {"electron barrier": {"bar": "missed, with an error in a change of substrate of 0.63 eV, against a bar of 0.40 and 1.31 for predicting no change", "least_change_taken_as_resolved": "0.65 eV"}, "hole barrier": {"bar": "missed, with an error in a change of substrate of 0.80 eV, against a bar of 0.40 and 1.71 for predicting no change", "least_change_taken_as_resolved": "0.8 eV"}}, "failed": {"a barrier's change between two metals on one substrate": "an error of 0.44 eV, against a bar of 0.40 and 0.38 for predicting no change", "work of separation": "an error in a change of 1.04 J/m², against a bar of 0.45 and 0.54 for predicting no change"}}, "known_limit": "Against measurements of liquid metals on crystals with a gap, this method's works of separation did worse than predicting no change. They are those of ideal, clean faces, and can be many times the measured ones, above all on diamond, SiC and nitrides. Our DFT code often warns that a k-mesh, which is shifted off Γ, lacks the crystal's symmetry. For 107 bulk crystals with that warning, the HSE06 gaps were within 0.1 eV of VASP's. Its effect on the slabs is untested.", "warnings": ["Nothing tests how far the two crystals would react in time, or whether this interface could be grown. Other faces, endings or oxygen contents can give very different values."], "substrate": {"formula": "Ag2SeO4", "space_group": "Fddd", "lattice_lengths_A": [5.957, 10.39, 12.924], "face": "(011)", "cells_in_the_ending": 1, "outer_planes_before_relaxing": "Ag₂O₂, Se₂O₂ at 1.4 Å, O₂ at 1.7 Å, Ag₂O₂ at 2.9 Å", "on_the_relaxed_bare_face": "each element's outermost atom lies at a depth of 0.0 Å for O, 0.5 Å for Ag and 1.3 Å for Se", "hse06_gap_eV": 2.03, "r2scan_rvv10_gap_without_spin_orbit_coupling_eV": 0.72, "spin_orbit_coupling_included": true, "bare_ionisation_energy_eV": 7.1, "bare_electron_affinity_eV": 5.06}, "film": {"formula": "TaSe3", "space_group": "P2_1/m", "lattice_lengths_A": [9.876, 3.516, 10.539], "face": "(001)", "cells_in_the_ending": 1, "outer_planes_before_relaxing": "Se, Se₂ at 0.6 Å, Ta at 1.1 Å, Ta at 2.5 Å", "on_the_relaxed_bare_face": "each element's outermost atom lies at a depth of 0.0 Å for Se and 1.5 Å for Ta", "note": "The lattice lengths are the unstrained crystal's, and the bare levels the strained film's.", "bare_work_function_eV": 5.62}, "fit": "3 cells of TaSe₃(001) on 2 of Ag₂SeO₄(011), with [1-10] along [21-1], in 98.8 Å² and 264 atoms; the film is strained by −1.7% and −3.6% in the plane and +3.0% along its normal", "values": {"electron_barrier_eV": 1.05, "hole_barrier_eV": 0.99, "work_of_separation_J_per_m2": 0.49, "shortest_distance_across_A": 2.55, "interface_dipole_eV": -0.49}, "standard_errors": {}, "definitions": {"electron_barrier_eV": "The substrate's conduction edge less the Fermi level.", "hole_barrier_eV": "The Fermi level less the substrate's valence edge.", "work_of_separation_J_per_m2": "The energy to part the interface into two relaxed slabs, with the film still strained.", "shortest_distance_across_A": "The shortest distance between an atom of the substrate and one of the film.", "interface_dipole_eV": "How far joining raises the film's levels against the substrate's, from where a common vacuum level puts them."}, "search": ["the learned potential PET-MAD, with D3's dispersion, relaxed 32 placings, and has a work of separation of 0.50 J/m² for this one", "Ag₂SeO₄ ends, before relaxing and in one cell of its face, in Ag₂O₂, Se₂O₂ at 1.4 Å, O₂ at 1.7 Å, Ag₂O₂ at 2.9 Å", "TaSe₃ ends, before relaxing and in one cell of its face, in Se, Se₂ at 0.6 Å, Ta at 1.1 Å, Ta at 2.5 Å"], "other_endings": [], "bonding": "shortest distance across 2.55 Å (Se–Ag, the film's atom first); contacts within 1.17 times their covalent radii and 0.7 Å of both atoms' shortest: Se–Ag 6.1 per nm² at 2.55–3.04 Å, Ta–Ag 2.0 per nm² at 3.08–3.11 Å", "structure": {"cell_A": [[5.957, 8.291, 0.0], [-5.957, 8.291, 0.0], [0.0, 0.0, 57.6]], "symbols": "Ag Ag O O O O Se Se O O O O Ag Ag Ag Ag O O O O Se Se O O O O Ag Ag Ag Ag O O O O Se Se O O O O Ag Ag Ag Ag O O O O Se Se O O O O Ag Ag Ag Ag O O O O Se Se O O O O Ag Ag Ag Ag O O O O Se Se O O O O Ag Ag Ag Ag O O O O Se Se O O O O Ag Ag Ag Ag O O O O Se Se O O O O Ag Ag Ag Ag O O O O Se Se O O O O Ag Ag Ag Ag O O O O Se Se O O O O Ag Ag Ag Ag O O O O Se Se O O O O Ag Ag Ag Ag O O O O Se Se O O O O Ag Ag Se Se Se Ta Ta Se Se Se Se Se Se Ta Ta Se Se Se Se Se Se Ta Ta Se Se Se Se Se Se Ta Ta Se Se Se Se Se Se Ta Ta Se Se Se Se Se Se Ta Ta Se Se Se Se Se Se Ta Ta Se Se Se Se Se Se Ta Ta Se Se Se Se Se Se Ta Ta Se Se Se Se Se Se Ta Ta Se Se Se Se Se Se Ta Ta Se Se Se Se Se Se Ta Ta Se Se Se", "substrate_atoms": 168, "positions_from_the_learned_potential_A": [[-1.47, 12.79, 7.19], [-3.02, 8.64, 7.19], [0.47, 3.71, 6.68], [0.99, 7.86, 6.68], [-1.02, 9.35, 7.75], [2.48, 5.21, 7.74], [1.5, 3.87, 7.95], [-0.03, 16.31, 7.96], [-3.48, 10.84, 8.11], [-1.0, 14.98, 8.12], [0.83, 8.18, 9.38], [0.65, 4.03, 9.38], [2.88, 6.81, 9.48], [-1.41, 10.96, 9.48], [-4.45, 10.11, 10.54], [-0.02, 5.96, 10.54], [-2.43, 8.76, 10.69], [-2.04, 12.91, 10.68], [2.04, 6.1, 11.87], [-0.55, 10.24, 11.87], [-1.49, 8.87, 12.05], [2.98, 4.73, 12.05], [-0.55, 15.8, 12.22], [2.04, 3.36, 12.22], [-2.04, 13.14, 13.42], [-2.43, 9.0, 13.42], [-0.0, 11.83, 13.53], [1.49, 7.69, 13.53], [4.47, 6.81, 14.62], [-2.98, 10.95, 14.62], [0.55, 5.5, 14.73], [0.94, 1.35, 14.73], [-0.94, 11.13, 15.92], [2.43, 6.99, 15.92], [1.49, 5.62, 16.1], [-0.0, 1.47, 16.1], [2.43, 4.25, 16.27], [-0.94, 8.4, 16.27], [0.94, 1.6, 17.47], [0.55, 5.74, 17.47], [-2.98, 8.58, 17.57], [-1.49, 12.72, 17.57], [1.49, 3.55, 18.67], [0.0, 7.7, 18.67], [-2.43, 10.53, 18.77], [3.91, 6.39, 18.77], [2.04, 7.88, 19.97], [-0.55, 12.02, 19.97], [-1.49, 10.66, 20.15], [2.98, 6.51, 20.15], [-0.55, 9.29, 20.32], [2.04, 5.14, 20.32], [3.91, 6.63, 21.52], [-2.43, 10.78, 21.52], [-0.0, 13.62, 21.62], [-4.47, 9.47, 21.62], [-1.49, 8.59, 22.72], [2.98, 4.44, 22.72], [0.55, 7.28, 22.82], [0.94, 3.13, 22.82], [-0.94, 12.91, 24.02], [-3.53, 8.77, 24.02], [1.49, 7.4, 24.2], [-0.0, 3.26, 24.2], [2.43, 6.03, 24.37], [-0.94, 10.18, 24.37], [0.94, 3.38, 25.56], [0.56, 7.53, 25.56], [-2.94, 10.53, 25.56], [4.48, 6.27, 25.63], [1.54, 5.27, 26.85], [-0.08, 1.08, 26.76], [-2.2, 12.47, 26.79], [3.65, 8.0, 27.01], [-3.77, 9.83, 27.91], [-0.36, 13.88, 28.18], [-1.37, 12.56, 28.24], [-2.83, 8.45, 28.08], [-0.44, 11.21, 28.43], [1.72, 6.87, 28.57], [-1.65, 8.65, 29.19], [-2.46, 12.72, 29.46], [0.09, 16.06, 29.28], [1.68, 3.04, 29.65], [-1.47, 4.5, 7.19], [2.94, 8.64, 7.19], [0.47, 12.0, 6.68], [-4.97, 7.86, 6.68], [4.94, 9.35, 7.75], [-3.48, 5.21, 7.74], [1.5, 12.16, 7.95], [-0.03, 8.02, 7.96], [2.47, 10.84, 8.11], [-1.0, 6.69, 8.12], [-5.12, 8.18, 9.38], [0.65, 12.32, 9.38], [-3.08, 6.81, 9.48], [-1.41, 2.66, 9.48], [1.51, 10.11, 10.54], [-0.02, 14.25, 10.54], [3.53, 8.76, 10.69], [-2.04, 4.62, 10.68], [-3.91, 6.1, 11.87], [-0.55, 1.95, 11.87], [4.47, 8.87, 12.05], [-2.98, 4.73, 12.05], [-0.55, 7.51, 12.22], [2.04, 11.65, 12.22], [-2.04, 4.85, 13.42], [3.53, 9.0, 13.42], [-0.0, 3.54, 13.53], [-4.47, 7.69, 13.53], [-1.49, 6.81, 14.62], [2.98, 10.95, 14.62], [0.55, 13.79, 14.73], [0.94, 9.64, 14.73], [-0.94, 2.84, 15.92], [-3.53, 6.99, 15.92], [1.49, 13.91, 16.1], [-0.0, 9.77, 16.1], [2.43, 12.54, 16.27], [5.02, 8.4, 16.27], [0.94, 9.89, 17.47], [0.55, 14.03, 17.47], [2.98, 8.58, 17.57], [-1.49, 4.43, 17.57], [1.49, 11.84, 18.67], [0.0, 15.99, 18.67], [3.53, 10.53, 18.77], [-2.04, 6.39, 18.77], [-3.91, 7.88, 19.97], [-0.55, 3.73, 19.97], [-1.49, 2.36, 20.15], [-2.98, 6.51, 20.15], [-0.55, 1.0, 20.32], [2.04, 13.43, 20.32], [-2.04, 6.63, 21.52], [3.53, 10.78, 21.52], [-0.0, 5.32, 21.62], [1.49, 9.47, 21.62], [4.47, 8.59, 22.72], [-2.98, 4.44, 22.72], [0.55, 15.57, 22.82], [0.94, 11.42, 22.82], [-0.94, 4.62, 24.02], [2.43, 8.77, 24.02], [-4.47, 7.4, 24.2], [0.0, 11.55, 24.2], [-3.53, 6.03, 24.37], [-0.94, 1.89, 24.37], [0.94, 11.67, 25.55], [0.54, 15.81, 25.56], [2.9, 10.15, 25.8], [-1.47, 6.15, 25.73], [1.64, 13.62, 26.88], [0.03, 9.49, 26.83], [-2.37, 3.85, 26.7], [-2.14, 8.2, 26.59], [1.98, 9.54, 28.37], [-0.61, 5.26, 28.06], [-1.59, 3.91, 28.17], [2.82, 8.11, 28.44], [-0.64, 2.58, 28.38], [-3.85, 7.18, 28.44], [3.87, 8.08, 29.71], [-2.69, 4.1, 29.37], [-0.22, 6.77, 29.81], [1.34, 11.21, 29.87], [0.85, 10.84, 50.92], [-1.69, 9.03, 50.07], [-2.99, 6.02, 49.73], [0.88, 8.77, 49.43], [-3.18, 7.98, 48.0], [0.69, 10.72, 47.74], [-3.75, 5.48, 47.45], [-0.67, 7.68, 47.31], [-3.12, 8.03, 45.25], [-0.04, 10.21, 45.14], [1.52, 13.33, 44.78], [-0.61, 7.73, 44.55], [-4.63, 6.98, 43.06], [-0.8, 9.74, 42.83], [-2.07, 6.72, 42.49], [0.98, 12.94, 41.93], [-4.32, 7.22, 40.25], [0.7, 10.68, 39.68], [-0.56, 7.66, 39.34], [1.29, 13.18, 39.11], [-0.75, 9.67, 37.61], [-4.88, 6.84, 37.4], [-1.33, 7.18, 37.02], [1.75, 9.37, 36.93], [-0.68, 9.73, 34.86], [0.4, 14.68, 34.68], [-2.04, 6.69, 34.47], [1.84, 9.46, 34.16], [-2.22, 8.65, 32.79], [-0.36, 14.15, 32.41], [0.33, 8.38, 32.11], [-2.27, 6.43, 31.41], [-1.14, 13.61, 50.92], [2.29, 3.5, 50.07], [-4.97, 8.78, 49.73], [-1.11, 11.53, 49.43], [0.79, 2.45, 48.0], [-1.3, 13.49, 47.74], [-5.74, 8.25, 47.45], [-2.66, 10.45, 47.31], [0.85, 2.51, 45.25], [-2.03, 12.98, 45.14], [5.49, 7.8, 44.78], [-2.6, 10.49, 44.55], [-0.66, 1.46, 43.06], [-2.79, 12.5, 42.83], [-4.06, 9.49, 42.49], [4.95, 7.42, 41.93], [-0.35, 1.7, 40.25], [-1.28, 13.45, 39.68], [-2.54, 10.43, 39.34], [5.26, 7.65, 39.11], [-2.74, 12.44, 37.61], [-0.9, 1.31, 37.4], [-3.31, 9.95, 37.02], [-0.24, 12.14, 36.93], [-2.67, 12.49, 34.85], [4.37, 9.15, 34.71], [-4.02, 9.44, 34.47], [-0.15, 12.18, 34.15], [1.76, 3.11, 32.78], [3.67, 8.68, 32.45], [-1.67, 11.11, 32.1], [-4.32, 9.2, 31.38], [2.83, 8.08, 50.92], [0.3, 6.27, 50.07], [-1.0, 3.25, 49.73], [2.86, 6.0, 49.43], [-1.19, 5.22, 48.0], [2.68, 7.96, 47.74], [-1.77, 2.72, 47.45], [1.31, 4.92, 47.31], [-1.13, 5.27, 45.25], [1.94, 7.45, 45.14], [3.51, 10.57, 44.78], [1.37, 4.97, 44.55], [-2.65, 4.22, 43.06], [1.18, 6.98, 42.83], [-0.08, 3.96, 42.49], [2.97, 10.18, 41.93], [-2.34, 4.46, 40.25], [2.69, 7.92, 39.68], [1.43, 4.9, 39.34], [3.27, 10.41, 39.11], [1.23, 6.91, 37.61], [-2.89, 4.07, 37.4], [0.66, 4.42, 37.02], [3.74, 6.61, 36.93], [1.31, 6.98, 34.86], [2.4, 11.93, 34.86], [-0.06, 3.91, 34.46], [3.8, 6.66, 34.14], [-0.21, 5.88, 32.8], [1.63, 11.41, 32.43], [2.31, 5.61, 32.11], [-0.25, 3.72, 31.36]], "relaxed_positions_A": [[-1.47, 12.79, 7.19], [-3.02, 8.64, 7.19], [0.47, 3.71, 6.68], [0.99, 7.86, 6.68], [-1.02, 9.35, 7.75], [2.48, 5.21, 7.74], [1.5, 3.87, 7.95], [-0.03, 16.31, 7.96], [-3.48, 10.84, 8.11], [-1.0, 14.98, 8.12], [0.83, 8.18, 9.38], [0.65, 4.03, 9.38], [2.88, 6.81, 9.48], [-1.41, 10.96, 9.48], [-4.45, 10.11, 10.54], [-0.02, 5.96, 10.54], [-2.43, 8.76, 10.69], [-2.04, 12.91, 10.68], [2.04, 6.1, 11.87], [-0.55, 10.24, 11.87], [-1.49, 8.87, 12.05], [2.98, 4.73, 12.05], [-0.55, 15.8, 12.22], [2.04, 3.36, 12.22], [-2.04, 13.14, 13.42], [-2.43, 9.0, 13.42], [0.0, 11.83, 13.53], [1.49, 7.69, 13.53], [4.47, 6.81, 14.62], [-2.98, 10.95, 14.62], [0.55, 5.5, 14.73], [0.94, 1.35, 14.73], [-0.94, 11.13, 15.92], [2.43, 6.99, 15.92], [1.49, 5.62, 16.1], [0.0, 1.47, 16.1], [2.43, 4.25, 16.27], [-0.94, 8.4, 16.27], [0.94, 1.6, 17.47], [0.55, 5.74, 17.47], [-2.98, 8.58, 17.57], [-1.49, 12.72, 17.57], [1.49, 3.55, 18.67], [0.0, 7.7, 18.67], [-2.43, 10.53, 18.77], [3.91, 6.39, 18.77], [2.04, 7.88, 19.97], [-0.55, 12.02, 19.97], [-1.49, 10.66, 20.15], [2.98, 6.51, 20.15], [-0.55, 9.29, 20.32], [2.04, 5.14, 20.32], [3.91, 6.63, 21.52], [-2.43, 10.78, 21.52], [0.0, 13.62, 21.62], [-4.47, 9.47, 21.62], [-1.49, 8.59, 22.72], [2.98, 4.44, 22.72], [0.55, 7.28, 22.82], [0.94, 3.13, 22.82], [-0.94, 12.91, 24.02], [-3.53, 8.77, 24.02], [1.49, 7.4, 24.2], [0.0, 3.26, 24.2], [2.43, 6.03, 24.37], [-0.94, 10.18, 24.37], [0.94, 3.38, 25.56], [0.56, 7.53, 25.56], [-2.95, 10.5, 25.57], [4.49, 6.26, 25.63], [1.54, 5.27, 26.83], [-0.06, 1.11, 26.74], [-2.21, 12.44, 26.78], [3.64, 8.01, 26.95], [-3.75, 9.83, 27.94], [-0.38, 13.88, 28.12], [-1.36, 12.55, 28.21], [-2.82, 8.45, 28.1], [-0.41, 11.2, 28.39], [1.74, 6.86, 28.54], [-1.64, 8.64, 29.21], [-2.42, 12.71, 29.45], [0.08, 16.06, 29.2], [1.66, 3.1, 29.64], [-1.47, 4.5, 7.19], [2.94, 8.64, 7.19], [0.47, 12.0, 6.68], [-4.97, 7.86, 6.68], [4.94, 9.35, 7.75], [-3.48, 5.21, 7.74], [1.5, 12.16, 7.95], [-0.03, 8.02, 7.96], [2.47, 10.84, 8.11], [-1.0, 6.69, 8.12], [-5.12, 8.18, 9.38], [0.65, 12.32, 9.38], [-3.08, 6.81, 9.48], [-1.41, 2.66, 9.48], [1.51, 10.11, 10.54], [-0.02, 14.25, 10.54], [3.53, 8.76, 10.69], [-2.04, 4.62, 10.68], [-3.91, 6.1, 11.87], [-0.55, 1.95, 11.87], [4.47, 8.87, 12.05], [-2.98, 4.73, 12.05], [-0.55, 7.51, 12.22], [2.04, 11.65, 12.22], [-2.04, 4.85, 13.42], [3.53, 9.0, 13.42], [0.0, 3.54, 13.53], [-4.47, 7.69, 13.53], [-1.49, 6.81, 14.62], [2.98, 10.95, 14.62], [0.55, 13.79, 14.73], [0.94, 9.64, 14.73], [-0.94, 2.84, 15.92], [-3.53, 6.99, 15.92], [1.49, 13.91, 16.1], [0.0, 9.77, 16.1], [2.43, 12.54, 16.27], [5.02, 8.4, 16.27], [0.94, 9.89, 17.47], [0.55, 14.03, 17.47], [2.98, 8.58, 17.57], [-1.49, 4.43, 17.57], [1.49, 11.84, 18.67], [0.0, 15.99, 18.67], [3.53, 10.53, 18.77], [-2.04, 6.39, 18.77], [-3.91, 7.88, 19.97], [-0.55, 3.73, 19.97], [-1.49, 2.36, 20.15], [-2.98, 6.51, 20.15], [-0.55, 1.0, 20.32], [2.04, 13.43, 20.32], [-2.04, 6.63, 21.52], [3.53, 10.78, 21.52], [0.0, 5.32, 21.62], [1.49, 9.47, 21.62], [4.47, 8.59, 22.72], [-2.98, 4.44, 22.72], [0.55, 15.57, 22.82], [0.94, 11.42, 22.82], [-0.94, 4.62, 24.02], [2.43, 8.77, 24.02], [-4.47, 7.4, 24.2], [0.0, 11.55, 24.2], [-3.53, 6.03, 24.37], [-0.94, 1.89, 24.37], [0.93, 11.68, 25.55], [0.55, 15.81, 25.56], [2.89, 10.17, 25.78], [-1.47, 6.15, 25.73], [1.65, 13.65, 26.86], [0.02, 9.49, 26.8], [-2.38, 3.86, 26.68], [-2.13, 8.19, 26.61], [1.97, 9.53, 28.35], [-0.62, 5.25, 28.05], [-1.6, 3.91, 28.15], [2.82, 8.11, 28.4], [-0.65, 2.57, 28.36], [-3.84, 7.18, 28.46], [3.89, 8.1, 29.66], [-2.7, 4.09, 29.35], [-0.2, 6.74, 29.8], [1.31, 11.13, 29.88], [0.84, 10.85, 50.91], [-1.69, 9.04, 50.06], [-2.99, 6.02, 49.72], [0.87, 8.77, 49.41], [-3.19, 7.99, 47.99], [0.68, 10.73, 47.72], [-3.76, 5.49, 47.44], [-0.68, 7.69, 47.3], [-3.12, 8.04, 45.23], [-0.05, 10.22, 45.13], [1.51, 13.34, 44.77], [-0.62, 7.74, 44.54], [-4.64, 6.99, 43.05], [-0.81, 9.75, 42.82], [-2.08, 6.73, 42.48], [0.97, 12.95, 41.91], [-4.33, 7.23, 40.23], [0.7, 10.69, 39.67], [-0.56, 7.67, 39.32], [1.28, 13.18, 39.1], [-0.76, 9.68, 37.6], [-4.88, 6.84, 37.39], [-1.33, 7.19, 37.01], [1.74, 9.38, 36.91], [-0.68, 9.75, 34.84], [0.39, 14.69, 34.72], [-2.03, 6.72, 34.45], [1.85, 9.47, 34.14], [-2.22, 8.66, 32.76], [-0.39, 14.14, 32.38], [0.34, 8.4, 32.09], [-2.27, 6.42, 31.39], [-1.14, 13.61, 50.91], [2.28, 3.51, 50.06], [-4.98, 8.79, 49.72], [-1.12, 11.54, 49.41], [0.79, 2.46, 47.99], [-1.3, 13.49, 47.72], [-5.74, 8.26, 47.44], [-2.66, 10.45, 47.3], [0.85, 2.51, 45.23], [-2.03, 12.98, 45.13], [5.49, 7.81, 44.77], [-2.61, 10.5, 44.54], [-0.67, 1.46, 43.05], [-2.79, 12.51, 42.82], [-4.06, 9.49, 42.48], [4.95, 7.42, 41.91], [-0.36, 1.7, 40.23], [-1.29, 13.45, 39.67], [-2.55, 10.43, 39.32], [5.25, 7.66, 39.1], [-2.75, 12.44, 37.6], [-0.91, 1.31, 37.39], [-3.32, 9.95, 37.01], [-0.24, 12.14, 36.91], [-2.66, 12.51, 34.84], [4.37, 9.16, 34.72], [-4.01, 9.47, 34.46], [-0.14, 12.21, 34.12], [1.76, 3.13, 32.75], [3.62, 8.65, 32.41], [-1.66, 11.12, 32.07], [-4.31, 9.19, 31.39], [2.83, 8.08, 50.91], [0.29, 6.27, 50.06], [-1.01, 3.26, 49.72], [2.85, 6.01, 49.41], [-1.2, 5.22, 47.99], [2.67, 7.96, 47.72], [-1.77, 2.73, 47.44], [1.31, 4.92, 47.3], [-1.14, 5.28, 45.23], [1.94, 7.46, 45.13], [3.5, 10.57, 44.77], [1.37, 4.97, 44.54], [-2.66, 4.23, 43.05], [1.18, 6.98, 42.82], [-0.09, 3.97, 42.48], [2.96, 10.19, 41.91], [-2.34, 4.47, 40.23], [2.68, 7.92, 39.67], [1.42, 4.91, 39.32], [3.27, 10.42, 39.1], [1.22, 6.91, 37.6], [-2.9, 4.08, 37.39], [0.65, 4.43, 37.01], [3.73, 6.62, 36.91], [1.31, 7.0, 34.85], [2.39, 11.94, 34.85], [-0.05, 3.95, 34.45], [3.81, 6.68, 34.12], [-0.21, 5.9, 32.77], [1.62, 11.4, 32.39], [2.31, 5.61, 32.07], [-0.28, 3.7, 31.36]], "largest_force_eV_per_A": 0.028}, "run_times": ["structure search with the learned potential PET-MAD and D3 (264 atoms): 826 s on 16 vCPUs (AMD EPYC).", "r²SCAN+rVV10 potentials and edges of a bulk crystal in our DFT code (14 atoms): 7 s on 16 vCPUs (AMD EPYC).", "HSE06 band edges of a bulk crystal in our DFT code (14 atoms): 20 s on 16 vCPUs (AMD EPYC).", "r²SCAN+rVV10 relaxation of a slab in our DFT code, 3 runs (96 to 264 atoms): 151 to 1,602 s each on 16 vCPUs (AMD EPYC, Intel Xeon).", "r²SCAN+rVV10 single point of a slab in our DFT code (264 atoms): 1,073 s on 60 vCPUs (Intel Xeon).", "r²SCAN+rVV10 single point of a slab in our DFT code, 2 runs (96 to 168 atoms): 244 to 337 s each on 16 vCPUs (AMD EPYC, Intel Xeon)."]}